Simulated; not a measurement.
{"formula": "Sb2Po2Se", "space_group": "R-3m", "property": "relaxed structure and formation energy", "method": {"name": "r²SCAN+rVV10", "program": "our DFT code", "known_error": "On layered crystals in our tests, it missed measured formation enthalpies by 0.08 eV per atom and volumes by 1.9% on average."}, "notes": ["A learned potential took the relaxation's first steps, and DFT finished it. No distortion of lower symmetry was looked for, except any that an order of spins or orbitals brings, so the crystal may be unstable against one.", "The hull is built from a list of measured and predicted phases of these elements, in the same method. Most of those were relaxed by a learned potential and then loosely by DFT, which in a few left the potential's cell as it was.", "Without spin–orbit coupling, which lowers free atoms of Tl, Pb, Bi and Po, the cohesive energy is too high.", "The density takes Po's mass number as 209.", "Nearly all the compounds of Po from which the hull is built are copies of like elements' compounds, so a missing competing phase is likelier than usual.", "Polonium has no stable isotope, so this crystal is radioactive."], "caution": "Some of these results are doubtful; see the notes after them.", "values": {"formation_energy_eV_per_atom": -0.139, "energy_above_hull_meV_per_atom": 0, "cohesive_energy_eV_per_atom": 2.78, "band_gap_eV": 0.0, "states_at_fermi_level_per_eV_per_atom": 0.001, "unenhanced_sommerfeld_coefficient_mJ_per_K2_per_mol_of_atoms": 0.004, "density_g_per_cm3": 7.66, "volume_Å3_per_atom": 32.08, "magnetic_order": "none", "formation_energy_with_spin_orbit_eV_per_atom": -0.101, "band_gap_with_spin_orbit_eV": 0.0, "states_at_fermi_level_with_spin_orbit_per_eV_per_atom": 0.006, "dimensions_of_bonding": 2, "is_polar": false, "nearest_neighbours_Å": {"Sb–Se": 3.02, "Sb–Po": 3.06}, "neighbours": {"Sb": "3 Se at 3.02 Å and 3 Po at 3.06 Å", "Po": "3 Sb at 3.06 Å", "Se": "6 Sb at 3.02 Å [SeSb₆ octahedron]"}, "shortest_distances_of_other_pairs_Å": {"Po–Po": 3.9}, "lowest_mixture_of_other_formulas": [{"formula": "Sb4Po3Se3", "space_group": "Cm", "share_of_atoms": 0.667, "formation_energy_eV_per_atom": -0.169, "structure_is_by_analogy": true}, {"formula": "Sb8Po9", "space_group": "R-3m", "share_of_atoms": 0.283, "formation_energy_eV_per_atom": -0.033, "structure_is_by_analogy": true}, {"formula": "Po", "space_group": "P3_221", "share_of_atoms": 0.05, "formation_energy_eV_per_atom": -0.024, "lies_below_the_elements_reference": true, "structure_is_by_analogy": true}], "energy_above_that_mixture_meV_per_atom": -15}, "structure": {"cell": {"a": 4.278, "c": 30.361}, "sites": [["Sb", "6c", 0, 0, 0.3907], ["Po", "6c", 0, 0, 0.2164], ["Se", "3a", 0, 0, 0]], "relaxed_in": "r²SCAN+rVV10", "before_relaxation": {"source": "a guess, made by putting other elements into another crystal's structure, with its cell estimated from like compounds, by learned potentials and a fit to DFT's volumes", "space_group": "R-3m", "cell": {"a": 4.302, "c": 31.75}, "sites": [["Sb", "6c", 0, 0, 0.3888], ["Po", "6c", 0, 0, 0.2216], ["Se", "3a", 0, 0, 0]]}}, "notes_on_the_results": {"notes": ["Its filled and empty bands overlap or come close between the points of the k-mesh that was tried first. So its energy is from a series of denser meshes, the last two of which agree within 1 meV per atom.", "The values with spin–orbit coupling rest on a further run, with no atom moved. All the others leave it out. In our tests on six compounds, our DFT code and VASP differed by 0.01 eV per atom on average in the coupling's effect on the formation energy. The coupling's change in the states at the Fermi level is only rough, above all near a band's edge, since its tetrahedra aren't corrected for the bands' curvature. The states vary steeply with energy near the Fermi level, so their average can be far from the density at that level itself.", "The states at the Fermi level are averaged over about 0.1 eV. The mesh of k-points doesn't resolve so few, so they and the Sommerfeld coefficient are only rough.", "Through its 3 Se, Sb shares edges with 3 Sb, and corners with 9 Sb (Sb–Se–Sb 90 to 180°). That count leaves out Po.", "The strongest bonds, judged by their lengths, form layers, and the shortest contact between those is Po–Po at 3.90 Å.", "The formation energy is relative to rhombohedral Sb, simple cubic Po and trigonal Se.", "The relaxed crystal is itself among the listed phases, one built by analogy with a form of Sb₂Te₂Se.", "No moments survive from a start with parallel spins.", "Any gap is under 0.05 eV, as the valence and conduction bands touch or nearly do. They are at most 0.02 eV apart.", "With spin–orbit coupling it has no gap, as the valence and conduction bands overlap by at least 0.08 eV.", "Its bands, in r²SCAN+rVV10, touch or overlap only slightly, and that functional can close a real gap."]}, "run_times": {"relaxation_and_ground_state": ["The learned potential PET-MAD, first guess at the structure, which DFT may not use (5 atoms): 11 s on 4 vCPUs (AMD EPYC).", "Our DFT code, r²SCAN+rVV10 single point, 4 runs (5 atoms): from 6 s (100 k-points, light settings) to 49 s (2,000 k-points) on 4 vCPUs, summing to 79 s.", "Our DFT code, r²SCAN+rVV10 relaxation, 2 runs (5 atoms, 338 k-points): 7 s (2 steps) and 54 s (19 steps) on 16 vCPUs (AMD EPYC).", "Our DFT code, r²SCAN+rVV10 relaxation, 2 runs (5 atoms): 5.6 min (2,000 k-points, 8 steps) and 13 min (722 k-points, 11 steps) on 4 vCPUs (Intel Xeon).", "Our DFT code, r²SCAN+rVV10 single point with band energies, 12 runs (5 atoms): from 10 s (169 k-points, bands at 31 k-points) to 92 s (392 k-points, bands at 583 k-points) on 4 vCPUs, summing to 4.7 min.", "Our DFT code, r²SCAN+rVV10 single point with band energies (5 atoms, 169 k-points, bands at 583 k-points): 12 s on 16 vCPUs (AMD EPYC).", "Our DFT code, r²SCAN+rVV10 single point with density of states (5 atoms, 121 k-points, 968-point k-mesh for the density of states): 20 s on 4 vCPUs (Intel Xeon).", "Our DFT code, r²SCAN+rVV10+SOC single point with density of states (5 atoms, 121 k-points, 968-point k-mesh for the density of states): 2.1 min on 4 vCPUs (Intel Xeon).", "Our DFT code, r²SCAN+rVV10+SOC single point with band energies (5 atoms, 121 k-points, bands at 10 k-points): 62 s on 4 vCPUs (Intel Xeon).", "Together these used 2.2 vCPU-hours."]}}